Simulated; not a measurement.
{"material": "Ccce AuSn₄(001) on I4₁/amd ZrSiO₄(100)", "family": "metals on semiconductors and insulators", "design": {"substrate": "ZrSiO4", "film": "AuSn4", "fit": 1}, "method": "One abrupt interface between two stoichiometric slabs in vacuum, at 0 K, with the film strained to the substrate. Indices are on the axes of each space group's standard setting. Each crystal was relaxed beforehand in r²SCAN+rVV10 in VASP. The learned potential PET-MAD ranked its faces and endings, and with D3 chose the arrangement, and but for magnetic metals and some other magnets set the film's thinning and inner displacements and each slab's far face, which DFT holds as they are. r²SCAN+rVV10 in our DFT code (PAW, 480 eV, dipole correction) relaxed up to 6 Å on each side of the interface, and the same atoms of each slab alone, for up to three pairs of endings. The values are those of the pair with the highest work of separation less the cost of its two cuts, which is the potential's less what the bare slabs gain in DFT. Band edges are those of the unstrained bulk crystals in HSE06, plus any spin–orbit shift from r²SCAN in VASP, lined up by the atoms' potentials in each slab's middle, and followed to the interface along any field there.", "check_against_measurements": {"summary": "The barriers were compared with published measurements on 249 pairs, whatever face was measured and with a pair's two barriers related by its measured gap, and were 0.45 eV off for electrons and 0.53 for holes (root mean square), with the largest misses on wide gaps. Their differences between two substrates under one metal beat predicting none, though for electrons only narrowly without the gaps of over 5 eV, but those between two metals on one substrate didn't: they were 0.44 eV off against 0.38, though 70% of those measured at 0.2 eV or more had the right sign. The works were compared with those of 62 pairs, mostly from liquid drops on ceramics or glass and then raised by 28% (the median by which the solid metals' calculated surface energies exceed their liquids' measured surface tensions), and were 0.76 J/m² too high on average, most of all on nitrides, SiC and diamond, and their differences were worse than predicting none (1.04 against 0.54 J/m²). The dipole is unchecked. Where two metals' barriers were calculated to differ by 0.65 eV or more, the measured difference was typically a third of that, so a ranking of metals is the calculation's, and may not hold in real contacts. The 25 electron barriers that were calculated at 0.6 eV or less, with 1.5 eV or more for holes, were 0.5 eV too low on average. About a fifth of the library was added after this comparison: most of its magnets, ordered alloys and semimetals, every crystal of over 24 atoms, and those with Pr, Nd or a noble gas. Eleven electron barriers with those metals, seven of them Cr's, were then 0.77 eV off, or 0.43 without Cr on BN, which was 2.2 eV too low. Three more were stopped unfinished.", "properties": {"electron barrier": {"bar": "missed, with an error in a change of substrate of 0.63 eV, against a bar of 0.40 and 1.31 for predicting no change", "least_change_taken_as_resolved": "0.65 eV"}, "hole barrier": {"bar": "missed, with an error in a change of substrate of 0.80 eV, against a bar of 0.40 and 1.71 for predicting no change", "least_change_taken_as_resolved": "0.8 eV"}}, "failed": {"a barrier's change between two metals on one substrate": "an error of 0.44 eV, against a bar of 0.40 and 0.38 for predicting no change", "work of separation": "an error in a change of 1.04 J/m², against a bar of 0.45 and 0.54 for predicting no change"}}, "known_limit": "Against measurements of liquid metals on crystals with a gap, this method's works of separation did worse than predicting no change. They are those of ideal, clean faces, and can be many times the measured ones, above all on diamond, SiC and nitrides.", "warnings": ["Nothing tests how far the two crystals would react in time, or whether this interface could be grown. Other faces, endings or oxygen contents can give very different values."], "substrate": {"formula": "ZrSiO4", "space_group": "I4_1/amd", "lattice_lengths_A": [6.605, 6.605, 5.99], "face": "(100)", "cells_in_the_ending": 1, "outer_planes_before_relaxing": "O₂, Zr₂Si₂O₄ at 1.2 Å, O₂ at 2.4 Å", "on_the_relaxed_bare_face": "each element's outermost atom lies at a depth of 0.0 Å for O, 1.1 Å for Si and 1.2 Å for Zr", "hse06_gap_eV": 6.49, "r2scan_rvv10_gap_without_spin_orbit_coupling_eV": 5.27, "spin_orbit_coupling_included": true, "bare_ionisation_energy_eV": 9.0, "bare_electron_affinity_eV": 2.51}, "film": {"formula": "AuSn4", "space_group": "Ccce", "lattice_lengths_A": [6.533, 11.803, 6.516], "face": "(001)", "cells_in_the_ending": 1, "outer_planes_before_relaxing": "Sn₂, Au at 1.1 Å, Sn₂ at 2.2 Å", "on_the_relaxed_bare_face": "each element's outermost atom lies at a depth of 0.0 Å for Sn and 1.2 Å for Au", "note": "The lattice lengths are the unstrained crystal's, and the bare levels the strained film's.", "bare_work_function_eV": 4.25}, "fit": "2 cells of AuSn₄(001) on 2 of ZrSiO₄(100), with [100] along [010], in 79.1 Å² and 184 atoms; the film is strained by +1.5% and +1.1% in the plane and −1.3% along its normal", "values": {"electron_barrier_eV": 1.9, "hole_barrier_eV": 4.59, "work_of_separation_J_per_m2": 0.51, "shortest_distance_across_A": 2.25, "interface_dipole_eV": -0.16}, "standard_errors": {}, "definitions": {"electron_barrier_eV": "The substrate's conduction edge less the Fermi level.", "hole_barrier_eV": "The Fermi level less the substrate's valence edge.", "work_of_separation_J_per_m2": "The energy to part the interface into two relaxed slabs, with the film still strained.", "shortest_distance_across_A": "The shortest distance between an atom of the substrate and one of the film.", "interface_dipole_eV": "How far joining raises the film's levels against the substrate's, from where a common vacuum level puts them."}, "search": ["the learned potential PET-MAD, with D3's dispersion, relaxed 32 placings, and has a work of separation of 0.61 J/m² for this one", "ZrSiO₄ ends, before relaxing and in one cell of its face, in O₂, Zr₂Si₂O₄ at 1.2 Å, O₂ at 2.4 Å", "AuSn₄ ends, before relaxing and in one cell of its face, in Sn₂, Au at 1.1 Å, Sn₂ at 2.2 Å"], "other_endings": [], "bonding": "shortest distance across 2.25 Å (Sn–O, the film's atom first); contacts within 1.17 times their covalent radii and 0.7 Å of both atoms' shortest: Sn–O 2.5 per nm² at 2.25–2.26 Å, Sn–Zr 2.5 per nm² at 3.18–3.23 Å", "structure": {"cell_A": [[0.0, 6.605, 0.0], [-11.979, 0.0, 0.0], [0.0, 0.0, 46.08]], "symbols": "O O Zr Zr Si Si O O O O O O O O Zr Zr Si Si O O O O O O O O Zr Zr Si Si O O O O O O O O Zr Zr Si Si O O O O O O O O Zr Zr Si Si O O O O O O O O Zr Zr Si Si O O O O O O O O Zr Zr Si Si O O O O O O O O Zr Zr Si Si O O O O O O O O Zr Zr Si Si O O O O O O O O Zr Zr Si Si O O O O O O O O Zr Zr Si Si O O O O O O O O Zr Zr Si Si O O O O O O Sn Sn Au Sn Sn Sn Sn Au Sn Sn Sn Sn Au Sn Sn Sn Sn Au Sn Sn Sn Sn Au Sn Sn Sn Sn Au Sn Sn Sn Sn Au Sn Sn Sn Sn Au Sn Sn", "substrate_atoms": 144, "positions_from_the_learned_potential_A": [[-1.24, 3.3, 6.9], [-0.26, 6.6, 6.9], [-4.56, 6.6, 8.12], [-2.92, 3.3, 8.12], [-6.02, 3.3, 7.95], [-1.47, 6.6, 7.95], [-4.88, 2.11, 7.94], [-2.6, 1.19, 7.94], [-4.88, 4.49, 7.94], [-2.6, 5.41, 7.94], [-0.49, 6.6, 9.3], [-1.01, 3.3, 9.3], [-4.09, 6.6, 10.15], [-3.4, 3.3, 10.15], [-1.48, 3.3, 11.37], [-6.01, 6.61, 11.37], [-3.0, 6.6, 11.37], [-4.48, 3.3, 11.37], [-1.93, 5.38, 11.37], [-5.55, 4.52, 11.37], [-1.93, 1.22, 11.37], [-5.55, 2.08, 11.37], [-3.42, 3.3, 12.59], [-4.07, 0.0, 12.59], [-1.07, 3.3, 13.45], [-0.42, 0.0, 13.45], [-4.49, 0.0, 14.67], [-2.99, 3.3, 14.67], [-5.99, 3.3, 14.67], [-1.5, 0.0, 14.67], [-4.92, 2.08, 14.67], [-2.57, 1.22, 14.67], [-4.92, 4.52, 14.67], [-2.57, 5.39, 14.67], [-0.42, 0.0, 15.89], [-1.07, 3.3, 15.89], [-4.07, 0.0, 16.76], [-3.42, 3.3, 16.76], [-1.5, 3.3, 17.98], [-5.99, 0.0, 17.98], [-2.99, 0.0, 17.98], [-4.49, 3.3, 17.98], [-1.92, 5.39, 17.98], [-5.57, 4.52, 17.98], [-1.92, 1.22, 17.98], [-5.57, 2.08, 17.98], [-3.42, 3.3, 19.19], [-4.07, 0.0, 19.19], [-1.07, 3.3, 20.06], [-0.42, 0.0, 20.06], [-4.48, 0.0, 21.24], [-3.01, 3.3, 21.23], [-6.0, 3.3, 21.28], [-1.49, 6.6, 21.27], [-4.92, 2.09, 21.29], [-2.56, 1.22, 21.28], [-4.93, 4.52, 21.29], [-2.56, 5.38, 21.28], [-0.43, 6.6, 22.51], [-1.06, 3.31, 22.49], [-4.03, 6.59, 23.33], [-3.42, 3.31, 23.36], [-1.51, 3.29, 24.46], [-5.91, 6.6, 24.49], [-3.04, 6.6, 24.65], [-4.48, 3.29, 24.61], [-1.92, 5.39, 24.66], [-5.56, 4.5, 24.63], [-1.93, 1.2, 24.61], [-5.58, 2.1, 24.63], [-3.33, 3.26, 25.78], [-4.21, 0.01, 25.75], [-7.23, 3.3, 6.9], [-6.25, 6.6, 6.9], [-10.55, 6.6, 8.12], [-8.91, 3.3, 8.12], [-0.03, 3.3, 7.95], [-7.46, 6.6, 7.95], [-10.87, 2.11, 7.94], [-8.59, 1.19, 7.94], [-10.87, 4.49, 7.94], [-8.59, 5.41, 7.94], [-6.48, 6.6, 9.3], [-7.0, 3.3, 9.3], [-10.08, 6.6, 10.15], [-9.39, 3.3, 10.15], [-7.47, 3.3, 11.37], [-0.02, 6.61, 11.37], [-8.99, 6.6, 11.37], [-10.47, 3.3, 11.37], [-7.92, 5.38, 11.37], [-11.54, 4.52, 11.37], [-7.92, 1.22, 11.37], [-11.54, 2.08, 11.37], [-9.41, 3.3, 12.59], [-10.06, 0.0, 12.59], [-7.06, 3.3, 13.45], [-6.41, 0.0, 13.45], [-10.48, 0.0, 14.67], [-8.98, 3.3, 14.67], [0.0, 3.3, 14.67], [-7.49, 0.0, 14.67], [-10.91, 2.08, 14.67], [-8.56, 1.22, 14.67], [-10.91, 4.52, 14.67], [-8.56, 5.39, 14.67], [-6.41, 0.0, 15.89], [-7.06, 3.3, 15.89], [-10.06, 0.0, 16.76], [-9.41, 3.3, 16.76], [-7.49, 3.3, 17.98], [0.0, 0.0, 17.98], [-8.98, 0.0, 17.98], [-10.48, 3.3, 17.98], [-7.91, 5.39, 17.98], [-11.56, 4.52, 17.98], [-7.91, 1.22, 17.98], [-11.56, 2.08, 17.98], [-9.41, 3.3, 19.19], [-10.06, 0.0, 19.19], [-7.06, 3.3, 20.06], [-6.41, 0.0, 20.06], [-10.47, 0.0, 21.25], [-8.99, 3.3, 21.26], [-11.97, 3.3, 21.25], [-7.48, 0.0, 21.26], [-10.91, 2.08, 21.28], [-8.55, 1.22, 21.29], [-10.91, 4.53, 21.28], [-8.55, 5.39, 21.29], [-6.4, 0.01, 22.48], [-7.08, 3.3, 22.51], [-10.04, 0.0, 23.39], [-9.47, 3.3, 23.35], [-7.55, 3.3, 24.56], [-11.97, 6.6, 24.55], [-8.96, 6.6, 24.61], [-10.45, 3.3, 24.67], [-7.85, 5.41, 24.63], [-11.6, 4.5, 24.7], [-7.86, 1.19, 24.67], [-11.59, 2.1, 24.69], [-9.31, 3.32, 25.78], [-10.07, 6.57, 25.79], [-6.49, 0.42, 39.16], [-3.4, 6.31, 39.18], [-7.96, 5.02, 38.01], [-6.39, 2.78, 37.34], [-3.54, 3.96, 37.34], [-6.35, 6.22, 36.07], [-3.58, 0.51, 36.08], [-7.96, 1.72, 35.08], [-6.38, 3.92, 34.04], [-3.54, 2.82, 34.04], [-6.38, 0.61, 32.94], [-3.54, 6.13, 32.95], [-7.92, 4.95, 31.84], [-6.35, 2.86, 30.78], [-3.58, 3.81, 31.1], [-6.49, 6.0, 29.51], [-3.6, 0.65, 29.54], [-8.12, 1.59, 28.99], [-6.82, 3.65, 27.72], [-3.88, 3.2, 27.91], [-0.5, 3.72, 39.16], [-9.39, 3.01, 39.18], [-1.97, 1.72, 38.01], [-0.4, 6.08, 37.34], [-9.53, 0.66, 37.34], [-0.36, 2.92, 36.07], [-9.57, 3.81, 36.08], [-1.97, 5.02, 35.08], [-0.39, 0.61, 34.04], [-9.53, 6.13, 34.04], [-0.39, 3.92, 32.94], [-9.53, 2.82, 32.95], [-1.94, 1.65, 31.84], [-0.34, 6.17, 30.81], [-9.54, 0.51, 31.11], [-0.51, 2.7, 29.52], [-9.6, 3.9, 29.58], [-2.12, 4.92, 29.04], [-0.88, 0.35, 27.73], [-9.96, 6.45, 27.96]], "relaxed_positions_A": [[-1.24, 3.3, 6.9], [-0.26, 6.6, 6.9], [-4.56, 6.6, 8.12], [-2.92, 3.3, 8.12], [-6.02, 3.3, 7.95], [-1.47, 6.6, 7.95], [-4.88, 2.11, 7.94], [-2.6, 1.19, 7.94], [-4.88, 4.49, 7.94], [-2.6, 5.41, 7.94], [-0.49, 6.6, 9.3], [-1.01, 3.3, 9.3], [-4.09, 6.6, 10.15], [-3.4, 3.3, 10.15], [-1.48, 3.3, 11.37], [-6.01, 6.61, 11.37], [-3.0, 6.6, 11.37], [-4.48, 3.3, 11.37], [-1.93, 5.38, 11.37], [-5.55, 4.52, 11.37], [-1.93, 1.22, 11.37], [-5.55, 2.08, 11.37], [-3.42, 3.3, 12.59], [-4.07, 0.0, 12.59], [-1.07, 3.3, 13.45], [-0.42, 0.0, 13.45], [-4.49, 0.0, 14.67], [-2.99, 3.3, 14.67], [-5.99, 3.3, 14.67], [-1.5, 0.0, 14.67], [-4.92, 2.08, 14.67], [-2.57, 1.22, 14.67], [-4.92, 4.52, 14.67], [-2.57, 5.39, 14.67], [-0.42, 0.0, 15.89], [-1.07, 3.3, 15.89], [-4.07, 0.0, 16.76], [-3.42, 3.3, 16.76], [-1.5, 3.3, 17.98], [-5.99, 0.0, 17.98], [-2.99, 0.0, 17.98], [-4.49, 3.3, 17.98], [-1.92, 5.39, 17.98], [-5.57, 4.52, 17.98], [-1.92, 1.22, 17.98], [-5.57, 2.08, 17.98], [-3.42, 3.3, 19.19], [-4.07, 0.0, 19.19], [-1.07, 3.3, 20.06], [-0.42, 0.0, 20.06], [-4.48, 0.0, 21.27], [-3.01, 3.3, 21.26], [-6.0, 3.3, 21.29], [-1.49, 6.61, 21.28], [-4.92, 2.09, 21.28], [-2.56, 1.22, 21.27], [-4.93, 4.52, 21.28], [-2.56, 5.38, 21.27], [-0.42, 6.6, 22.51], [-1.07, 3.31, 22.49], [-4.03, 6.59, 23.33], [-3.43, 3.31, 23.34], [-1.52, 3.29, 24.5], [-5.92, 6.6, 24.52], [-3.04, 6.6, 24.65], [-4.47, 3.29, 24.6], [-1.93, 5.39, 24.65], [-5.55, 4.51, 24.6], [-1.93, 1.2, 24.59], [-5.57, 2.1, 24.6], [-3.31, 3.25, 25.75], [-4.22, 0.02, 25.75], [-7.23, 3.3, 6.9], [-6.25, 6.6, 6.9], [-10.55, 6.6, 8.12], [-8.91, 3.3, 8.12], [-0.03, 3.3, 7.95], [-7.46, 6.6, 7.95], [-10.87, 2.11, 7.94], [-8.59, 1.19, 7.94], [-10.87, 4.49, 7.94], [-8.59, 5.41, 7.94], [-6.48, 6.6, 9.3], [-7.0, 3.3, 9.3], [-10.08, 6.6, 10.15], [-9.39, 3.3, 10.15], [-7.47, 3.3, 11.37], [-0.02, 6.61, 11.37], [-8.99, 6.6, 11.37], [-10.47, 3.3, 11.37], [-7.92, 5.38, 11.37], [-11.54, 4.52, 11.37], [-7.92, 1.22, 11.37], [-11.54, 2.08, 11.37], [-9.41, 3.3, 12.59], [-10.06, 0.0, 12.59], [-7.06, 3.3, 13.45], [-6.41, 0.0, 13.45], [-10.48, 0.0, 14.67], [-8.98, 3.3, 14.67], [0.0, 3.3, 14.67], [-7.49, 0.0, 14.67], [-10.91, 2.08, 14.67], [-8.56, 1.22, 14.67], [-10.91, 4.52, 14.67], [-8.56, 5.39, 14.67], [-6.41, 0.0, 15.89], [-7.06, 3.3, 15.89], [-10.06, 0.0, 16.76], [-9.41, 3.3, 16.76], [-7.49, 3.3, 17.98], [0.0, 0.0, 17.98], [-8.98, 0.0, 17.98], [-10.48, 3.3, 17.98], [-7.91, 5.39, 17.98], [-11.56, 4.52, 17.98], [-7.91, 1.22, 17.98], [-11.56, 2.08, 17.98], [-9.41, 3.3, 19.19], [-10.06, 0.0, 19.19], [-7.06, 3.3, 20.06], [-6.41, 0.0, 20.06], [-10.47, 0.0, 21.28], [-8.99, 3.3, 21.3], [-11.97, 3.3, 21.27], [-7.48, 0.0, 21.28], [-10.92, 2.08, 21.27], [-8.55, 1.22, 21.28], [-10.91, 4.53, 21.27], [-8.55, 5.39, 21.28], [-6.39, 0.01, 22.48], [-7.09, 3.3, 22.5], [-10.03, 0.01, 23.37], [-9.48, 3.3, 23.36], [-7.54, 3.3, 24.61], [-11.97, 6.6, 24.59], [-8.97, 6.6, 24.62], [-10.46, 3.3, 24.68], [-7.85, 5.41, 24.63], [-11.61, 4.49, 24.7], [-7.86, 1.19, 24.67], [-11.59, 2.1, 24.69], [-9.31, 3.31, 25.79], [-10.09, 6.56, 25.78], [-6.48, 0.43, 39.13], [-3.4, 6.33, 39.15], [-7.95, 5.04, 37.98], [-6.38, 2.79, 37.3], [-3.53, 3.98, 37.31], [-6.35, 6.24, 36.03], [-3.57, 0.53, 36.05], [-7.95, 1.73, 35.04], [-6.38, 3.93, 34.0], [-3.54, 2.84, 34.0], [-6.37, 0.63, 32.91], [-3.54, 6.14, 32.92], [-7.9, 4.95, 31.79], [-6.3, 2.82, 30.79], [-3.57, 3.84, 31.09], [-6.5, 5.94, 29.47], [-3.58, 0.59, 29.59], [-8.06, 1.58, 28.97], [-6.73, 3.61, 27.67], [-3.83, 3.1, 27.95], [-0.5, 3.73, 39.13], [-9.39, 3.02, 39.15], [-1.96, 1.73, 37.98], [-0.39, 6.09, 37.3], [-9.52, 0.68, 37.31], [-0.36, 2.93, 36.03], [-9.56, 3.83, 36.05], [-1.96, 5.04, 35.04], [-0.39, 0.63, 34.0], [-9.53, 6.14, 34.0], [-0.38, 3.93, 32.91], [-9.53, 2.84, 32.92], [-1.92, 1.66, 31.8], [-0.31, 6.14, 30.82], [-9.55, 0.53, 31.1], [-0.52, 2.67, 29.5], [-9.56, 3.85, 29.61], [-2.08, 4.91, 28.99], [-0.79, 0.34, 27.7], [-9.9, 6.39, 28.01]], "largest_force_eV_per_A": 0.025}, "run_times": ["structure search with the learned potential PET-MAD and D3 (184 atoms): 422 s on 16 vCPUs (AMD EPYC).", "r²SCAN+rVV10 potentials and edges of a bulk crystal in our DFT code (12 atoms): 5 s on 16 vCPUs (AMD EPYC).", "HSE06 band edges of a bulk crystal in our DFT code (12 atoms): 9 s on 16 vCPUs (AMD EPYC).", "r²SCAN+rVV10 relaxation of a slab in our DFT code, 3 runs (40 to 184 atoms): 65 to 1,496 s each on 16 vCPUs (Intel Xeon).", "r²SCAN+rVV10 single point of a slab in our DFT code (184 atoms): 399 s on 60 vCPUs (Intel Xeon).", "r²SCAN+rVV10 single point of a slab in our DFT code, 2 runs (40 to 144 atoms): 195 to 337 s each on 16 vCPUs (Intel Xeon)."]}